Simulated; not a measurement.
{"formula": "Ca3CuGa3Si2", "space_group": "P-62m", "property": "orbital make-up of the electronic states", "method": {"name": "r²SCAN, with Löwdin's projections of the states", "program": "our DFT code", "known_error": "In our tests on 61 crystals, our DFT code and VASP agreed within 0.05 eV on a centre and 1 point on a share nine times in ten, but another choice of orbitals often changes a share by 10 to 60% of itself, and typically moves a centre by 0.1 eV, or by 0.3 for an early metal's d and 0.7 for a metal's p."}, "notes": ["Our DFT code projects the states on free atoms' orbitals, made orthogonal by Löwdin's method, and our own script averages over energy, so counts and shares are approximate.", "A shell's centre is the mean energy of the middle 80% of its filled states, over all its element's atoms, and its marks are the means around their 10% and 90% points. Its count includes its share of the bonds, so a formally empty shell has one too.", "Energies are from the Fermi level, and states are counted down to −12 eV, or −17 for Ga 4s, Ga 4p and Si 3p. A shell may have gaps between its marks, so its centre is a mean and needn't be a level. Weight in a distant band can pull a mark far out, and the centre too.", "Densities of states are of both spins, and are converged to about 5%, except beside narrow peaks and in dips. Those at the Fermi level are averaged over about 0.1 eV, so beside a steep edge they take in its tail.", "The rest of the states lies in shells that aren't named, such as most elements' outer s, or in no orbital, as between the atoms. Most metals' empty p shells aren't projected on, so their neighbours' counts and shares take in part of that weight.", "The empty d shell of Ca is projected on for the shares, and not for the counts.", "The d shell of Ca is wide enough to take in part of the neighbours' states, so its weight at the Fermi level can be too high."], "values": {"filled_shells": {"Cu 3d": {"electrons_per_atom": 9.7, "centre_eV": -3.26, "lower_mark_eV": -3.7, "upper_mark_eV": -2.7}, "Ga 4s": {"electrons_per_atom": 1.3, "centre_eV": -6.34, "lower_mark_eV": -9.3, "upper_mark_eV": -1.7}, "Ga 4p": {"electrons_per_atom": 2.5, "centre_eV": -3.07, "lower_mark_eV": -7.7, "upper_mark_eV": -0.7}, "Si 3p": {"electrons_per_atom": 3.5, "centre_eV": -2.31, "lower_mark_eV": -5.7, "upper_mark_eV": -0.8}}, "states_at_the_fermi_level_per_eV_per_atom": 0.18, "mean_states_per_eV_per_atom_in_ranges_from_the_fermi_level": {"−1.5 to 0 eV": 0.44, "−0.3 to 0 eV": 0.22, "0 to 0.3 eV": 0.19, "0 to 1.5 eV": 0.32}, "shares_at_the_fermi_level_percent": {"Ga 4p": 28, "Ca 3d": 24, "Si 3p": 21, "Ga 4s": 13, "Cu 3d": 5, "the rest": 10}, "states_at_the_fermi_level_per_eV_per_atom_of_its_element": {"Ca 3d": 0.13, "Cu 3d": 0.074, "Ga 4s": 0.07, "Ga 4p": 0.15, "Si 3p": 0.18}}, "structure": {"cell": {"a": 6.891, "c": 4.309}, "sites": [["Ca", "3f", 0.4171, 0, 0], ["Cu", "1a", 0, 0, 0], ["Ga", "3g", 0.7601, 0, 0.5], ["Si", "2d", "1/3", "2/3", 0.5]], "relaxed_in": "r²SCAN", "starting_structure": "a guess, made by putting other elements into a known structure and scaling its cell"}, "ground_state": {"method": "r²SCAN", "program": "our DFT code", "energy_above_hull_meV_per_atom": 109, "magnetic_order": "none"}, "notes_on_the_results": {"notes": ["Within 1.5 eV of the Fermi level the density of states, per eV and atom and averaged over about 0.1 eV, is highest (0.68) at −1.10 eV. Within 1.5 eV of the Fermi level it is lowest (0.18) at +0.05 eV."]}, "run_times": {"this_property": ["Our DFT code, r²SCAN single point with density of states, 2 runs (9 atoms, 288 k-points, 1,815-point k-mesh for the density of states): 64 to 67 s each on 4 vCPUs (AMD EPYC).", "Of these, the runs added for the analysis of the shells (methods run: r²SCAN) used 4.3 vCPU-minutes.", "Of these, the runs added for the analysis of the Fermi level (methods run: r²SCAN) used 4.5 vCPU-minutes.", "A calculation may also rest on runs that weren't added for it."]}}